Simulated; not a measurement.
{"title": "On bare NiO(100), SO₂Cl₂ hands one Cl to one Ni atom, while the rest of it bonds to an O atom", "sort": "barrier of a ligand's transfer to an oxide", "series": [{"series": "On oxides, SO₂Cl₂ hands one Cl to a metal atom, while the rest of it bonds to an O atom", "what_changes": "the surface", "here": "bare NiO(100)"}, {"series": "On the (100) face of a rock-salt oxide, SO₂Cl₂ hands one Cl to a metal atom, while the rest of it bonds to an O atom", "what_changes": "the compound", "here": "NiO"}, {"series": "On bare NiO(100), a reagent hands one Cl to one Ni atom, while the rest of it bonds to an O atom", "what_changes": "the reagent", "here": "SO₂Cl₂"}], "method": "The structures were to be converged with r²SCAN+rVV10 on a slab, in the DFT code, after any search for them with a learned potential.", "no_result": "The search with the potential found no path. Nor did the potential find a product that holds together.", "run_times": ["search for a molecule's low forms with the learned potential OrbMol-v2 (5 atoms): 14 s on 8 vCPUs (AMD EPYC).", "search for the step's paths with the learned potential PET-MAD and D3(BJ) (165 atoms): 4,822 s on 16 vCPUs (AMD EPYC).", "search for the lowest product with the learned potential PET-MAD and D3(BJ) (165 atoms): 629 s on 16 vCPUs (AMD EPYC).", "r²SCAN+rVV10 relaxation, with the learned potential PET-MAD choosing the steps (160 atoms): 250 s on 16 vCPUs (AMD EPYC).", "r²SCAN+rVV10 single point, with a search for lower electronic states (160 atoms): 157 s on 16 vCPUs (AMD EPYC).", "r²SCAN+rVV10 relaxation of a molecule in the DFT code, with the learned potential PET-MAD choosing the steps (5 atoms): 28 s on 8 vCPUs (AMD EPYC).", "r²SCAN+rVV10 single point of a molecule in the DFT code, with a search for lower electronic states (5 atoms): 22 s on 8 vCPUs (AMD EPYC)."]}